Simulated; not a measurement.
{"title": "Diffusion of Zn through WC, as an interstitial", "series": ["Guests in WC, between the sites", "Zn in conducting carbides, between the sites"], "method": "Plane-wave PAW DFT in our DFT code, in a neutral periodic cell of the ideal crystal, of fixed size, at 0 K, with no zero-point energy or spin–orbit coupling. The learned potential PET-OMat-S 1.0 proposed starting structures, and gives none of the values. r²SCAN relaxed them with quicker settings: a 2×2×2 k-mesh, a smearing of 0.2 eV, coarser grids, larger cores for a host's late metals, and plane waves that fade out around 390 eV. r²SCAN's energies are single points at those structures, on a 6×6×6 mesh (interpolated from a coarser one) with that cutoff at 390 eV and a search for lower electronic and magnetic states, and are extrapolated from a smearing of 0.1 eV to none. PBEsol, RPBE and optB86b-vdW gave single points on the coarse mesh, with spin only where r²SCAN has moments and with those structures stretched to each one's own lattice, and take r²SCAN's correction for the mesh.", "search": "The potential found 4 forms and tried 51 paths between them. r²SCAN then made 12 relaxations, screened the saddles that could matter by single points, and made 3 climbing-image elastic bands, from bent starts. No saddle's vibrations were calculated. The search lets the guest push out a host atom that stays near, but adds no other defect to the ideal crystal. This is diffusion through the perfect lattice, while in a real film grain boundaries are often much faster.", "definitions": "The migration barrier is the highest saddle of the lowest path found on which the guest can travel without end, over the defect's lowest form. The highest saddle over the guest's own element is the solution energy plus the barrier. The guest comes from hexagonal close-packed Zn. The host's formation energy takes its carbon from diamond. A relaxation volume is by how much the defect would swell the crystal at a fixed shape (which the bulk modulus also assumes), and directions are on the conventional cell's three axes.", "known_errors": "Interstitials' barriers in compounds haven't been checked against measurements. In tests, a final mesh 1.6 times as dense moved 9 barriers by 0.01 eV on average (0.4% of their size, and 0.03 eV at most), and 21 vacancies' formation energies by 0.03 eV on average (1.4% of their size, and 0.13 eV at most). Cells of twice the size moved 14 barriers by 0.09 eV on average (3.0% of their size, and 0.39 eV at most), and 12 vacancies' formation energies by 0.07 eV on average (2.3% of their size, and 0.29 eV at most). VASP in our DFT code's place moved 7 barriers by 0.01 eV on average (0.3% of their size, and 0.02 eV at most), and 4 vacancies' formation energies by 0.01 eV on average (0.3% of their size, and 0.02 eV at most). The search can miss a lower path or form. Of 53 routes that a test searched again, twice as hard and with other potentials, 4 ended with a saddle or a resting form over 0.1 eV lower, and 2 with one that much higher, by up to 23% of the barrier. ", "host": {"name": "WC", "structure": "WC type", "space_group": "P-6m2 (187)", "r²SCAN lattice constants, Å": [2.913, 2.913, 2.836], "r²SCAN bulk modulus, GPa": 404, "supercell": "128 sites, at least 11.34 Å from their images", "formation energy, eV per atom": {"r²SCAN": -0.23, "PBEsol": -0.25, "RPBE": -0.2, "optB86b-vdW": -0.25}, "r²SCAN mean Bader charges, e": {"W": 1.49, "C": -1.49}, "r²SCAN chemical potentials, in eV from the pure elements'": {"W-rich": {"W": 0.0, "C": -0.46}, "C-rich": {"W": -0.46, "C": 0.0}}}, "values": {"migration barrier, eV": {"r²SCAN": 3.2, "PBEsol": 2.81, "RPBE": 2.78, "optB86b-vdW": 2.85}, "solution energy, eV": {"r²SCAN": 7.33, "PBEsol": 7.35, "RPBE": 7.49, "optB86b-vdW": 7.4}, "highest saddle over the guest's own element, eV": {"r²SCAN": 10.53, "PBEsol": 10.16, "RPBE": 10.27, "optB86b-vdW": 10.24}, "directions": "That barrier is for travel within the (0 0 1) plane or any equivalent.", "migration barrier in all three dimensions (an upper bound), eV": {"r²SCAN": 5.67, "PBEsol": 5.68, "RPBE": 5.37, "optB86b-vdW": 5.48}, "agreement": "r²SCAN, PBEsol, RPBE and optB86b-vdW put the migration barrier from 2.78 to 3.20 eV, a spread of 13% of r²SCAN's value."}, "rates": {"about": "Each is log₁₀ of a rate in s⁻¹, as ν exp(−E/kT) with that functional's energy. ν is 8.6 THz, the frequency in a sine-shaped well of the limiting hop's r²SCAN height, length and mass. That leaves out the entropy and the number of equivalent hops, which can add two or more decades, and an error of 0.1 eV is 0.75 decades at 400 °C.", "one interstitial's passages over the highest saddle": {"100 °C": {"r²SCAN": -30.3, "PBEsol": -25.1, "RPBE": -24.6, "optB86b-vdW": -25.5}, "400 °C": {"r²SCAN": -11.1, "PBEsol": -8.1, "RPBE": -7.9, "optB86b-vdW": -8.4}, "800 °C": {"r²SCAN": -2.1, "PBEsol": -0.3, "RPBE": -0.1, "optB86b-vdW": -0.4}}}, "the lowest form, in r²SCAN": {"form": "The guest lies off the sites, 1.68 Å from the nearest.", "guest's nearest atoms' distances, Å": {"C": [1.86, 1.86, 1.86], "W": [2.34, 2.34, 2.34, 2.34, 2.34, 2.34]}, "guest's Bader charge, e": 0.06, "guest's Bader volume, Å³": 8.0, "guest's moment, μB": 0.0, "relaxation volume, Å³": 14.4, "atoms around the guest (x y z from it, Å)": "C -1.61 0.93 0.00; C 0.00 -1.86 0.00; C 1.61 0.93 0.00; W 1.56 -0.90 1.49; W 1.56 -0.90 -1.49; W -1.56 -0.90 1.49; W 0.00 1.80 -1.49; W -1.56 -0.90 -1.49; W 0.00 1.80 1.49; C -1.47 0.85 -2.84; C -1.47 0.85 2.84; C 0.00 -1.70 -2.84; C 1.47 0.85 -2.84; C 0.00 -1.70 2.84; C 1.47 0.85 2.84; C 2.94 -1.70 0.00; C -2.94 -1.70 0.00; C 0.00 3.40 0.00"}, "the highest saddle, in r²SCAN": {"on a hop in which": "an atom of C moves 1.7 Å and the guest moves 1.63 Å", "guest's nearest atoms' distances, Å": {"C": [1.93, 2.23, 2.29], "W": [2.24, 2.24, 2.31, 2.31]}, "guest's Bader charge, e": 0.05, "guest's Bader volume, Å³": 9.2, "guest's moment, μB": 0.0, "relaxation volume, Å³": 15.0, "atoms around the guest (x y z from it, Å)": "C 0.49 1.87 0.00; C -0.70 -2.12 0.00; W 0.79 -1.41 -1.55; W 0.79 -1.41 1.55; C -2.23 0.51 0.00; W -0.88 1.44 1.59; W -0.88 1.44 -1.59; W -2.18 -1.22 1.43; W -2.18 -1.22 -1.43; W 2.16 1.33 1.42; W 2.16 1.33 -1.42; C 0.71 0.46 -2.85; C 0.71 0.46 2.85; C 2.19 -2.11 0.00; C -0.70 3.01 0.00"}, "path": {"about": "Energies here are r²SCAN's with the quicker settings, over form A, which is the lowest with the final ones. These hops can be repeated without end, and each round advances the guest by 2.91 Å along [0 1 0] on average.", "forms": {"A": {"energy, eV": 0.0, "form": "The guest lies off the sites, 1.68 Å from the nearest."}, "B": {"energy, eV": 1.99, "form": "The guest is on a site of C, 0.11 Å from its centre. An atom of C (1.9 Å from the guest) lies off the sites, 1.62 Å from an atom of C."}}, "hops": [{"from": "A", "to": "B", "in which": "an atom of C moves 1.7 Å and the guest moves 1.63 Å", "top, eV": 3.21}, {"from": "B", "to": "A", "in which": "an atom of C moves 1.7 Å and the guest moves 1.63 Å", "top, eV": 3.21}]}, "run_times": ["r²SCAN relaxation of the perfect supercell, in our DFT code (128 atoms): 47 s on 16 vCPUs (AMD EPYC).", "r²SCAN single points at the full cutoff, on the fine mesh with a search for lower electronic states, and on the coarse mesh, in our DFT code, 4 runs (128 to 129 atoms): 442 to 881 s each on 16 vCPUs (AMD EPYC).", "single points in PBEsol, RPBE, optB86b-vdW, in our DFT code, 2 runs (128 to 129 atoms): 96 to 716 s each on 8 vCPUs (AMD EPYC, Intel Xeon).", "relaxations of a reference crystal or molecule in each functional, in our DFT code, 8 runs (1 to 8 atoms): 4 to 17 s each on 8 vCPUs (AMD EPYC).", "a search for forms and paths with the learned potential PET-OMat-S 1.0, which only proposes structures (129 atoms): 634 s on 8 vCPUs (Intel Xeon).", "a stretch of the search for the lowest path, which is many r²SCAN relaxations and elastic bands, in our DFT code (129 atoms): 1,656 s on 16 vCPUs (Intel Xeon)."]}